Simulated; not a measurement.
{"series": "Adsorption of compounds of Al on bare monoclinic HfO₂(001), beyond DFT", "what_changes": "the ligands", "about": "These values are gathered from the members' own records, and the series may have further members that aren't given here. A pair of members is compared in the methods that have both. The methods disagree on it if two put it in opposite orders, each by more than any stated margin, and it's otherwise too close to tell if one is within that margin. Signs are counted likewise. A percentage is null where the mean size is within the margin. Agreement between methods doesn't show that they're right.", "quantities": [{"quantity": "adsorption energy, in eV", "methods_and_checks": ["Plane-wave PAW DFT, with one adsorbate in a periodic slab's cell. A learned potential proposed the poses, r²SCAN+rVV10 relaxed the best, and the other functionals took its lowest structure, which they relaxed again on metals and left as it was elsewhere, so another form may be lower in them. Each value is for the lowest structure found in which the adsorbate stays whole, counted from the clean slab and the free adsorbate, and is negative for binding. A member that reacted in every start, or in effect in its lowest structure, is missing. Reactions weren't searched for and no barrier was calculated, so a member with no remark on a lower product may be only metastable too. Members can also differ in their cell, as each one's coverage shows, and unlike surfaces in their slab's thickness and in how fully they're ended. The methods beyond DFT are single points on r²SCAN+rVV10's structures. The RPA takes the whole slab and PBEsol's orbitals, and rSE adds renormalised single excitations. A CCSD(T)-corrected value is RPA+rSE's on the slab, or failing that r²SCAN+rVV10's, plus CCSD(T)'s difference from it on a capped cluster."], "members": [{"member": "AlCl3", "note": "0.9 per nm²; Cl bonded to the surface's Hf at 2.54 Å; counted from a metastable form of the clean slab; counted from the monomer, though its vapour can be largely dimers; the search also met a lower product of a reaction, at -5.08 eV in r²SCAN+rVV10; in r²SCAN+rVV10 its class is unchecked against measurements; in RPA+rSE its class is unchecked against measurements", "RPA+rSE": -3.6, "RPA": -3.38, "r²SCAN+rVV10": -3.65, "rev-vdW-DF2": -3.08, "RPBE-D3": -2.55, "HSE06-D3": -3.84, "ωB97M-V": -3.74}, {"member": "AlMe2Cl", "note": "0.9 per nm²; Cl bonded to the surface's Hf at 2.46 Å, with 1 Hf–O bond of the slab opened; counted from a metastable form of the clean slab; counted from the monomer, though its vapour can be largely dimers; in r²SCAN+rVV10 its class is unchecked against measurements; in RPA+rSE its class is unchecked against measurements", "RPA+rSE": -3.22, "RPA": -3.19, "r²SCAN+rVV10": -3.39, "rev-vdW-DF2": -2.9, "RPBE-D3": -2.68, "HSE06-D3": -3.56, "ωB97M-V": -3.39}, {"member": "AlMe3", "note": "0.9 per nm²; C bonded to the surface's Hf at 2.43 Å; counted from a metastable form of the clean slab; counted from the monomer, though its vapour can be largely dimers; the search also met a lower product of a reaction, at -3.77 eV in r²SCAN+rVV10; in r²SCAN+rVV10 its class is unchecked against measurements; in RPA+rSE its class is unchecked against measurements", "RPA+rSE": -2.28, "RPA": -2.12, "r²SCAN+rVV10": -2.42, "rev-vdW-DF2": -1.98, "RPBE-D3": -1.86, "HSE06-D3": -2.51, "ωB97M-V": -2.43}], "agreement": {"margin": 0.05, "all methods": {"on_each_member's_sign": {"agree": 3, "disagree": 0}, "on_each_pair's_order": {"agree": 2, "disagree": 1}}, "RPA against RPA+rSE": {"on_each_member's_sign": {"agree": 3, "disagree": 0}, "on_each_pair's_order": {"agree": 3, "disagree": 0}, "mean_difference": 0.137, "mean_absolute_difference_as_percent_of_the_mean_size": 4.5, "mean_absolute_difference_in_changes_between_members_as_percent_of_their_mean_size": 14.4}, "r²SCAN+rVV10 against RPA+rSE": {"on_each_member's_sign": {"agree": 3, "disagree": 0}, "on_each_pair's_order": {"agree": 3, "disagree": 0}, "mean_difference": -0.12, "mean_absolute_difference_as_percent_of_the_mean_size": 4.0, "mean_absolute_difference_in_changes_between_members_as_percent_of_their_mean_size": 9.1}, "rev-vdW-DF2 against RPA+rSE": {"on_each_member's_sign": {"agree": 3, "disagree": 0}, "on_each_pair's_order": {"agree": 3, "disagree": 0}, "mean_difference": 0.38, "mean_absolute_difference_as_percent_of_the_mean_size": 12.5, "mean_absolute_difference_in_changes_between_members_as_percent_of_their_mean_size": 16.7}, "RPBE-D3 against RPA+rSE": {"on_each_member's_sign": {"agree": 3, "disagree": 0}, "on_each_pair's_order": {"agree": 2, "disagree": 1}, "mean_difference": 0.67, "mean_absolute_difference_as_percent_of_the_mean_size": 22.1, "mean_absolute_difference_in_changes_between_members_as_percent_of_their_mean_size": 47.7}, "HSE06-D3 against RPA+rSE": {"on_each_member's_sign": {"agree": 3, "disagree": 0}, "on_each_pair's_order": {"agree": 3, "disagree": 0}, "mean_difference": -0.27, "mean_absolute_difference_as_percent_of_the_mean_size": 8.9, "mean_absolute_difference_in_changes_between_members_as_percent_of_their_mean_size": 8.3}, "ωB97M-V against RPA+rSE": {"on_each_member's_sign": {"agree": 3, "disagree": 0}, "on_each_pair's_order": {"agree": 3, "disagree": 0}, "mean_difference": -0.153, "mean_absolute_difference_as_percent_of_the_mean_size": 5.1, "mean_absolute_difference_in_changes_between_members_as_percent_of_their_mean_size": 2.3}}}]}